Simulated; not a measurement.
{"formula": "Zr2VB6", "space_group": "P6/mmm", "property": "magnetic ground state among collinear orders", "method": {"name": "r²SCAN", "program": "dft", "known_error": "On metals of V to Ni other than oxides and halides in our tests, it told rightly whether a magnet has a net moment or is an antiferromagnet in 82 of 96, made strong magnets' net moments 14% too large on average, and gave moments to 13 of 22 that have no magnetic order. Its competing phases and elements may have used any of our builds. Put on one zero, their energies agreed within 0.13 meV per atom in nine of ten, but about one magnetic run in fifty ended in another state."}, "notes": ["The moments are spins alone, and a site's is that within a sphere whose radius is about 0.4 of its atom's shortest bond.", "Plain r²SCAN's moments in the antiferromagnetic metals that we tested were about right where the measured ones are large, but 1 to 2 μB too high where those are about 2 μB or less. Plain r²SCAN also gives moments, small or large, to many metals that have no magnetic order."], "caution": "Some of these results are doubtful; see the notes after them.", "values": {"magnetic_order": "antiferromagnetic", "kind_of_order_is_decided_in_this_method": true, "net_moment_μB_per_formula_unit": 0.0, "site_moments_μB": {"V": [0.93, -0.93]}, "list_of_orders": [{"order": "the ground state's order (spins opposed in none of the V–V pairs at 3.46 Å and 1/3 at 5.37 Å)", "energy_meV_per_magnetic_atom": -9.9}, {"order": "spins opposed in none of the V–V pairs at 3.46 Å and 2/3 at 5.37 Å", "energy_meV_per_magnetic_atom": -8.1}, {"order": "parallel spins", "energy_meV_per_magnetic_atom": 0}, {"order": "spins opposed in half of the V–V pairs at 3.46 Å and 2/3 at 5.37 Å", "energy_meV_per_magnetic_atom": 37}, {"order": "spins opposed in all of the V–V pairs at 3.46 Å and none at 5.37 Å", "energy_meV_per_magnetic_atom": 63}]}, "structure": {"cell": {"a": 5.369, "c": 3.457}, "sites": [["Zr", "2c", "1/3", "2/3", 0], ["V", "1a", 0, 0, 0], ["B", "6k", 0.3262, 0, 0.5]], "relaxed_in": "r²SCAN", "starting_structure": "a guess, made by putting other elements into a known structure and scaling its cell"}, "ground_state": {"method": "r²SCAN", "program": "dft", "energy_above_hull_meV_per_atom": 71}, "notes_on_the_results": {"notes": ["By their coarse meshes of k-points, the list's energies can be several meV off.", "Spins are parallel out to 3.46 Å, and opposed in 1/3 of the V–V pairs at 5.37 Å and in 1/3 at 6.39 Å. The spins form (100) layers 4.6 Å apart, two up and two down.", "This is the lowest state found from eight collinear starts. The list's distances and energies, per V, are from rougher runs with fewer k-points, on the structure relaxed from parallel spins. With the two compared states relaxed and with the full k-points, this state lies 4.5 meV per V below parallel spins. The list leaves out further states, from +39 up."]}}